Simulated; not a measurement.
{"material": "P-3m1 ZrS₂(0001) on P3₁21 Se(10-10)", "family": "junctions of semiconductors and insulators", "design": {"substrate": "Se", "film": "ZrS2", "fit": 1}, "method": "One abrupt interface between two stoichiometric slabs in vacuum, at 0 K, with the film strained to the substrate. Each crystal was relaxed beforehand in r²SCAN+rVV10 in VASP. The learned potential PET-MAD ranked its faces and endings, and with D3 chose the arrangement, and but for a ferromagnet set the film's thinning and inner displacements and each slab's far face, which DFT holds as they are. r²SCAN+rVV10 in our DFT code (PAW, 480 eV, dipole correction) relaxed up to 6 Å on each side of the interface, and the same atoms of each slab alone, for up to three pairs of endings. The values are those of the pair with the highest work of separation less what its two cuts cost in the potential. Band edges are those of the unstrained bulk crystals in HSE06, plus any spin–orbit shift from r²SCAN in VASP, lined up by the atoms' potentials in each slab's middle, and followed to the interface along any field there.", "check_against_measurements": {"summary": "The valence offsets were compared with published measurements on 103 pairs, whatever face was measured, and the conduction offsets on 40, many of them derived from measured gaps. They were 0.91 and 0.93 eV off (root mean square). Half of the valence offsets were within 0.38 eV, but 19 missed by over 1 eV, and the worst by 3.9 eV. Sorted afterwards, those with a face that is said to be made neutral by a partly filled plane, or with a warning of a field, did no better than predicting no change, and those with a gap of over 6 eV were about 1.2 eV off. The work and the dipole are unchecked. About a fifth of the library was added after this comparison: most of its magnets, ordered alloys and semimetals, every crystal of over 24 atoms, and those with Pr, Nd or a noble gas.", "properties": {"valence offset": {"bar": "missed, with a mean error in a change of 0.92 eV, against a bar of 0.35 and 1.76 for predicting no change", "least_change_taken_as_resolved": "0.95 eV"}, "conduction offset": {"bar": "missed, with a mean error in a change of 0.70 eV, against a bar of 0.35 and 1.42 for predicting no change", "least_change_taken_as_resolved": "0.95 eV"}}}, "warnings": ["Nothing tests whether the two crystals would react, or whether this interface could be grown. Other faces, endings or oxygen contents can give very different values."], "caution": "Some of these results are doubtful; see the notes after them.", "substrate": {"formula": "Se", "space_group": "P3_121", "lattice_lengths_A": [4.312, 4.312, 5.031], "face": "(10-10)", "cells_in_the_ending": 1, "outer_planes_before_relaxing": "Se, Se at 0.9 Å, Se at 1.7 Å", "hse06_gap_eV": 1.57, "spin_orbit_coupling_included": true, "bare_ionisation_energy_eV": 5.42, "bare_electron_affinity_eV": 3.84}, "film": {"formula": "ZrS2", "space_group": "P-3m1", "lattice_lengths_A": [3.678, 3.678, 5.856], "face": "(0001)", "cells_in_the_ending": 1, "outer_planes_before_relaxing": "S, Zr at 1.4 Å, S at 2.9 Å", "hse06_gap_eV": 1.67, "spin_orbit_coupling_included": true, "bare_ionisation_energy_eV": 6.95, "bare_electron_affinity_eV": 5.28}, "fit": "7 cells of ZrS₂(0001) on 4 of Se(10-10), with [41-50] along [2-42-3], in 86.8 Å² and 156 atoms; the film is strained by +3.4% and +2.3% in the plane and −1.6% along its normal", "values": {"valence_offset_eV": -1.35, "conduction_offset_eV": -1.25, "work_of_separation_J_per_m2": 0.25, "shortest_distance_across_A": 3.37, "interface_dipole_eV": 0.18, "alignment": "staggered (type II), with the lower conduction edge in ZrS₂ and the higher valence edge in Se"}, "standard_errors": {"valence_offset_eV": 0.2, "conduction_offset_eV": 0.2}, "definitions": {"valence_offset_eV": "The film's valence edge less the substrate's.", "conduction_offset_eV": "The film's conduction edge less the substrate's.", "work_of_separation_J_per_m2": "The energy to part the interface into two relaxed slabs, with the film still strained.", "shortest_distance_across_A": "The shortest distance between an atom of the substrate and one of the film.", "interface_dipole_eV": "How far joining raises the film's levels against the substrate's, from where a common vacuum level puts them.", "standard_errors": "Rough allowances for tied endings, a field in a slab or charge in r²SCAN's bands. They aren't statistical, and leave out the method's own error."}, "search": ["the learned potential PET-MAD, with D3's dispersion, relaxed 32 placings, and has a work of separation of 0.29 J/m² for this one", "Se ends, before relaxing and in one cell of its face, in Se, Se at 0.9 Å, Se at 1.7 Å", "ZrS₂ ends, before relaxing and in one cell of its face, in S, Zr at 1.4 Å, S at 2.9 Å"], "other_endings": [], "bonding": "shortest distance across 3.37 Å (S–Se, the film's atom first); contacts within 1.17 times their covalent radii and 0.7 Å of both atoms' shortest: none", "structure": {"cell_A": [[8.624, 5.031, 0.0], [-8.624, 5.031, 0.0], [0.0, 0.0, 57.6]], "symbols": "Se Se Se Se Se Se Se Se Se Se Se Se Se Se Se Se Se Se Se Se Se Se Se Se Se Se Se Se Se Se Se Se Se Se Se Se Se Se Se Se Se Se Se Se Se Se Se Se Se Se Se Se Se Se Se Se Se Se Se Se Se Se Se Se Se Se Se Se Se Se Se Se S Zr S S Zr S S Zr S S Zr S S Zr S S Zr S S Zr S S Zr S S Zr S S Zr S S Zr S S Zr S S Zr S S Zr S S Zr S S Zr S S Zr S S Zr S S Zr S S Zr S S Zr S S Zr S S Zr S S Zr S S Zr S S Zr S S Zr S S Zr S", "substrate_atoms": 72, "positions_from_the_learned_potential_A": [[-1.71, 4.93, 7.04], [-3.13, 6.63, 7.82], [-1.69, 8.29, 8.73], [-3.86, 5.02, 10.92], [-0.98, 6.71, 11.76], [4.8, 3.35, 12.61], [-1.66, 5.03, 14.65], [-3.14, 6.71, 15.5], [-1.66, 8.39, 16.35], [-3.82, 5.03, 18.38], [-0.98, 6.71, 19.23], [4.8, 3.35, 20.08], [-1.66, 5.03, 22.11], [-3.11, 6.72, 22.97], [-1.67, 8.4, 23.82], [-3.93, 5.08, 26.0], [-1.06, 6.76, 26.8], [4.75, 3.46, 27.6], [-6.02, 4.93, 7.04], [1.18, 1.6, 7.82], [2.62, 3.26, 8.73], [-8.17, 5.02, 10.92], [-5.29, 6.71, 11.76], [0.49, 3.35, 12.61], [-5.98, 5.03, 14.65], [1.17, 1.68, 15.5], [2.65, 3.35, 16.35], [-8.13, 5.03, 18.38], [-5.29, 6.71, 19.23], [0.49, 3.35, 20.08], [-5.98, 5.03, 22.11], [1.19, 1.68, 22.97], [2.63, 3.37, 23.82], [-8.2, 5.11, 26.0], [-5.34, 6.79, 26.88], [0.33, 3.48, 27.66], [2.6, 4.93, 7.04], [1.18, 6.63, 7.82], [2.62, 8.29, 8.73], [0.46, 5.02, 10.92], [3.33, 6.71, 11.76], [0.49, 8.39, 12.61], [2.65, 5.03, 14.65], [1.17, 6.71, 15.5], [2.65, 8.39, 16.35], [0.49, 5.03, 18.38], [3.33, 6.71, 19.23], [0.49, 8.39, 20.08], [2.65, 5.03, 22.11], [1.19, 6.71, 22.97], [2.63, 8.4, 23.82], [0.4, 5.09, 25.92], [3.25, 6.75, 26.8], [0.37, 8.44, 27.65], [6.91, 4.93, 7.04], [5.5, 6.63, 7.82], [-1.69, 3.26, 8.73], [4.77, 5.02, 10.92], [-0.98, 1.68, 11.76], [-3.82, 3.35, 12.61], [6.96, 5.03, 14.65], [5.49, 6.71, 15.5], [-1.66, 3.35, 16.35], [4.8, 5.03, 18.38], [-0.98, 1.68, 19.23], [-3.82, 3.35, 20.08], [6.96, 5.03, 22.11], [5.5, 6.71, 22.95], [-1.69, 3.36, 23.82], [4.74, 5.11, 25.91], [-1.04, 1.75, 26.86], [-4.01, 3.42, 27.7], [2.07, 7.6, 50.56], [0.02, 8.31, 49.17], [0.43, 6.17, 47.78], [2.06, 7.6, 44.84], [0.0, 8.33, 43.45], [0.41, 6.17, 42.05], [2.06, 7.6, 39.08], [0.0, 8.33, 37.68], [0.41, 6.17, 36.29], [2.04, 7.61, 33.33], [-0.01, 8.33, 31.96], [0.4, 6.18, 30.54], [-2.86, 3.29, 50.56], [-4.91, 4.0, 49.17], [4.12, 6.88, 47.78], [-2.87, 3.29, 44.84], [-4.93, 4.01, 43.45], [4.11, 6.89, 42.05], [-2.87, 3.29, 39.08], [-4.93, 4.01, 37.68], [4.11, 6.89, 36.29], [-2.89, 3.31, 33.33], [-4.94, 4.01, 31.96], [4.1, 6.89, 30.56], [4.54, 4.72, 50.56], [2.48, 5.44, 49.17], [2.89, 3.29, 47.78], [4.52, 4.73, 44.84], [2.47, 5.45, 43.45], [2.88, 3.3, 42.05], [4.52, 4.73, 39.08], [2.47, 5.45, 37.68], [2.88, 3.3, 36.29], [4.5, 4.74, 33.35], [2.45, 5.44, 31.95], [2.86, 3.29, 30.57], [0.84, 4.01, 50.56], [-1.21, 4.72, 49.17], [-0.8, 2.57, 47.78], [0.83, 4.01, 44.84], [-1.23, 4.73, 43.45], [-0.82, 2.58, 42.05], [0.83, 4.01, 39.08], [-1.23, 4.73, 37.68], [-0.82, 2.58, 36.29], [0.8, 4.03, 33.34], [-1.24, 4.73, 31.94], [-0.83, 2.57, 30.58], [-0.39, 0.41, 50.56], [6.18, 6.16, 49.17], [6.59, 4.01, 47.78], [-0.4, 0.42, 44.84], [6.16, 6.17, 43.45], [6.57, 4.02, 42.05], [-0.4, 0.42, 39.08], [6.16, 6.17, 37.68], [6.57, 4.02, 36.29], [-0.42, 0.41, 33.35], [6.15, 6.16, 31.97], [6.56, 4.03, 30.57], [-1.62, 6.88, 50.56], [-3.68, 7.6, 49.17], [-3.27, 5.45, 47.78], [-1.64, 6.89, 44.84], [-3.69, 7.61, 43.45], [-3.28, 5.45, 42.05], [-1.64, 6.89, 39.08], [-3.69, 7.61, 37.68], [-3.28, 5.45, 36.29], [-1.65, 6.88, 33.34], [-3.7, 7.61, 31.98], [-3.3, 5.47, 30.54], [-5.32, 6.16, 50.56], [1.25, 1.85, 49.17], [-6.96, 4.73, 47.78], [-5.33, 6.17, 44.84], [1.23, 1.86, 43.45], [-6.98, 4.73, 42.05], [-5.33, 6.17, 39.08], [1.23, 1.86, 37.68], [-6.98, 4.73, 36.29], [-5.34, 6.16, 33.35], [1.23, 1.86, 31.98], [-6.99, 4.75, 30.56]], "relaxed_positions_A": [[-1.71, 4.93, 7.04], [-3.13, 6.63, 7.82], [-1.69, 8.29, 8.73], [-3.86, 5.02, 10.92], [-0.98, 6.71, 11.76], [4.8, 3.35, 12.61], [-1.66, 5.03, 14.65], [-3.14, 6.71, 15.5], [-1.66, 8.39, 16.35], [-3.82, 5.03, 18.38], [-0.98, 6.71, 19.23], [4.8, 3.35, 20.08], [-1.66, 5.03, 22.11], [-3.13, 6.71, 22.98], [-1.68, 8.4, 23.83], [-3.9, 5.08, 25.92], [-1.05, 6.74, 26.76], [4.76, 3.45, 27.57], [-6.02, 4.93, 7.04], [1.18, 1.6, 7.82], [2.62, 3.26, 8.73], [-8.17, 5.02, 10.92], [-5.29, 6.71, 11.76], [0.49, 3.35, 12.61], [-5.98, 5.03, 14.65], [1.17, 1.68, 15.5], [2.65, 3.35, 16.35], [-8.13, 5.03, 18.38], [-5.29, 6.71, 19.23], [0.49, 3.35, 20.08], [-5.98, 5.03, 22.11], [1.17, 1.68, 22.97], [2.63, 3.36, 23.83], [-8.19, 5.08, 25.94], [-5.33, 6.78, 26.82], [0.41, 3.46, 27.58], [2.6, 4.93, 7.04], [1.18, 6.63, 7.82], [2.62, 8.29, 8.73], [0.46, 5.02, 10.92], [3.33, 6.71, 11.76], [0.49, 8.39, 12.61], [2.65, 5.03, 14.65], [1.17, 6.71, 15.5], [2.65, 8.39, 16.35], [0.49, 5.03, 18.38], [3.33, 6.71, 19.23], [0.49, 8.39, 20.08], [2.65, 5.03, 22.11], [1.17, 6.71, 22.96], [2.63, 8.4, 23.82], [0.43, 5.08, 25.86], [3.26, 6.75, 26.76], [0.37, 8.44, 27.61], [6.91, 4.93, 7.04], [5.5, 6.63, 7.82], [-1.69, 3.26, 8.73], [4.77, 5.02, 10.92], [-0.98, 1.68, 11.76], [-3.82, 3.35, 12.61], [6.96, 5.03, 14.65], [5.49, 6.71, 15.5], [-1.66, 3.35, 16.35], [4.8, 5.03, 18.38], [-0.98, 1.68, 19.23], [-3.82, 3.35, 20.08], [6.96, 5.03, 22.11], [5.48, 6.71, 22.96], [-1.69, 3.36, 23.82], [4.76, 5.1, 25.87], [-1.02, 1.74, 26.81], [-3.98, 3.43, 27.62], [2.07, 7.59, 50.6], [0.01, 8.31, 49.21], [0.42, 6.16, 47.82], [2.06, 7.6, 44.88], [-0.0, 8.32, 43.49], [0.41, 6.16, 42.09], [2.06, 7.6, 39.11], [-0.0, 8.32, 37.72], [0.41, 6.16, 36.33], [2.05, 7.61, 33.33], [-0.01, 8.33, 31.95], [0.4, 6.17, 30.54], [-2.86, 3.28, 50.6], [-4.91, 3.99, 49.21], [4.12, 6.88, 47.82], [-2.87, 3.28, 44.88], [-4.93, 4.01, 43.49], [4.1, 6.88, 42.09], [-2.87, 3.28, 39.11], [-4.93, 4.01, 37.72], [4.1, 6.88, 36.33], [-2.89, 3.3, 33.34], [-4.94, 4.02, 31.94], [4.1, 6.88, 30.56], [4.53, 4.72, 50.6], [2.48, 5.43, 49.21], [2.89, 3.28, 47.82], [4.52, 4.72, 44.88], [2.46, 5.44, 43.49], [2.87, 3.29, 42.09], [4.52, 4.72, 39.11], [2.46, 5.44, 37.72], [2.87, 3.29, 36.33], [4.5, 4.73, 33.35], [2.45, 5.44, 31.95], [2.85, 3.29, 30.57], [0.84, 4.0, 50.6], [-1.22, 4.71, 49.21], [-0.81, 2.56, 47.82], [0.82, 4.0, 44.88], [-1.24, 4.72, 43.49], [-0.82, 2.57, 42.09], [0.82, 4.0, 39.11], [-1.24, 4.72, 37.72], [-0.82, 2.57, 36.33], [0.8, 4.02, 33.34], [-1.25, 4.73, 31.94], [-0.84, 2.57, 30.58], [-0.4, 0.4, 50.6], [6.17, 6.15, 49.21], [6.58, 4.0, 47.82], [-0.41, 0.41, 44.88], [6.16, 6.16, 43.49], [6.57, 4.01, 42.09], [-0.41, 0.41, 39.11], [6.16, 6.16, 37.72], [6.57, 4.01, 36.33], [-0.42, 0.41, 33.35], [6.14, 6.16, 31.97], [6.55, 4.02, 30.57], [-1.63, 6.87, 50.6], [-3.68, 7.59, 49.21], [-3.27, 5.44, 47.82], [-1.64, 6.88, 44.88], [-3.7, 7.6, 43.49], [-3.29, 5.44, 42.09], [-1.64, 6.88, 39.11], [-3.7, 7.6, 37.72], [-3.29, 5.44, 36.33], [-1.65, 6.89, 33.34], [-3.71, 7.61, 31.96], [-3.3, 5.47, 30.54], [-5.32, 6.15, 50.6], [1.25, 1.84, 49.21], [-6.97, 4.72, 47.82], [-5.34, 6.16, 44.88], [1.23, 1.85, 43.49], [-6.98, 4.73, 42.09], [-5.34, 6.16, 39.11], [1.23, 1.85, 37.72], [-6.98, 4.73, 36.33], [-5.34, 6.16, 33.35], [1.22, 1.86, 31.97], [-6.99, 4.75, 30.56]], "largest_force_eV_per_A": 0.046}, "notes_on_the_results": {"warnings": ["In the slab of ZrS₂, the elements' potentials have shifted from the bulk's by amounts that differ by 0.27 eV, and their mean places its edges.", "In r²SCAN's narrower gaps the two crystals' bands overlap, so charge that passes between them may make the offsets too small."]}, "run_times": ["structure search with the learned potential PET-MAD and D3 (156 atoms): 195 s on 16 vCPUs (Intel Xeon).", "r²SCAN+rVV10 potentials and edges of a bulk crystal in our DFT code, 2 runs (3 atoms): 11 to 14 s each on 16 vCPUs (Intel Xeon).", "HSE06 band edges of a bulk crystal in our DFT code, 2 runs (3 atoms): 8 to 12 s each on 16 vCPUs (AMD EPYC).", "r²SCAN+rVV10 relaxation of a slab in our DFT code, 3 runs (72 to 156 atoms): 21 to 199 s each on 16 vCPUs (AMD EPYC, Intel Xeon).", "r²SCAN+rVV10 single point of a slab in our DFT code (156 atoms): 223 s on 60 vCPUs (AMD EPYC).", "r²SCAN+rVV10 single point of a slab in our DFT code, 2 runs (72 to 84 atoms): 43 to 58 s each on 16 vCPUs (AMD EPYC, Intel Xeon)."]}